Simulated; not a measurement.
{"material": "ZrNiGa", "structure_type": "space group P-62m", "space_group": "P-62m (189)", "method": "Plane-wave PAW DFT, on a perfect, fully ordered crystal. r²SCAN, PBEsol and RPBE each relaxed it at 0 K within its space group, and searched its primitive cell for a lower electronic or magnetic state. Each keeps its own lattice. The main method is r²SCAN, whose lattice and moments any further method takes, with no such search. Spin–orbit coupling is left out unless it's named. The values are thermal means at 295 K over the interpolated bands' Fermi surface, of both spins. ρλ is the resistivity times the mean free path if every state has the same path, and at equal specularity and reflection a lower one usually means that walls and grain boundaries cost less. Its mean is that of the mean conductivity. The ballistic conductance is per area of the named plane. Sheets are counted in the double-zone scheme where the space group sticks bands together. A separate HSE06 run did search for a lower state, and the doubts give its result. These values have no lab check of their own.", "conventional_cell_by_method": {"r²SCAN": {"a_A": 6.8455, "c_A": 3.4473}, "PBEsol": {"a_A": 6.7996, "c_A": 3.4281}, "RPBE": {"a_A": 6.9551, "c_A": 3.4911}}, "primitive_cell_in_r²SCAN": {"vectors_A": [[6.8455, 0.0, 0.0], [-3.4227, 5.9284, 0.0], [0.0, 0.0, 3.4473]], "fractional_sites": [["Zr", 0.4035, 0.0, 0.0], ["Zr", 0.0, 0.4035, 0.0], ["Zr", 0.5965, 0.5965, 0.0], ["Ni", 0.0, 0.0, 0.0], ["Ni", 0.3333, 0.6667, 0.5], ["Ni", 0.6667, 0.3333, 0.5], ["Ga", 0.7418, 0.0, 0.5], ["Ga", 0.0, 0.7418, 0.5], ["Ga", 0.2582, 0.2582, 0.5]]}, "doubts": ["Some of these results are doubtful; see the notes after them."], "by_method": {"r²SCAN": {"rho_lambda_1e-16_ohm_m2": {"along a": 223.0, "along c": 9.07, "mean": 25.2}, "ballistic_conductance_1e15_S_m2": {"(0001)": 0.572, "(10-10)": 0.0845, "(11-20)": 0.0855, "(10-11)": 0.495, "mean over all planes": 0.298}, "area_of_both_spins_per_A2": 12.2, "mean_speed_1e5_m_s": 4.24, "states_per_eV_and_atom": 0.284}, "PBEsol": {"rho_lambda_1e-16_ohm_m2": {"along a": 144.0, "along c": 9.14, "mean": 24.3}, "ballistic_conductance_1e15_S_m2": {"(0001)": 0.577, "(10-10)": 0.106, "(11-20)": 0.107, "(10-11)": 0.499, "mean over all planes": 0.308}, "area_of_both_spins_per_A2": 12.6, "mean_speed_1e5_m_s": 3.77, "states_per_eV_and_atom": 0.326}, "RPBE": {"rho_lambda_1e-16_ohm_m2": {"along a": 187.0, "along c": 9.45, "mean": 25.7}, "ballistic_conductance_1e15_S_m2": {"(0001)": 0.554, "(10-10)": 0.0913, "(11-20)": 0.092, "(10-11)": 0.479, "mean over all planes": 0.291}, "area_of_both_spins_per_A2": 11.9, "mean_speed_1e5_m_s": 3.64, "states_per_eV_and_atom": 0.338}, "r²SCAN with spin–orbit coupling": {"rho_lambda_1e-16_ohm_m2": {"along a": 224.0, "along c": 9.06, "mean": 25.1}, "ballistic_conductance_1e15_S_m2": {"(0001)": 0.573, "(10-10)": 0.0846, "(11-20)": 0.0855, "(10-11)": 0.495, "mean over all planes": 0.298}, "area_of_both_spins_per_A2": 12.2, "mean_speed_1e5_m_s": 4.24, "states_per_eV_and_atom": 0.285}, "LAK": {"rho_lambda_1e-16_ohm_m2": {"along a": 316.0, "along c": 8.97, "mean": 25.5}, "ballistic_conductance_1e15_S_m2": {"(0001)": 0.572, "(10-10)": 0.0722, "(11-20)": 0.0731, "(10-11)": 0.495, "mean over all planes": 0.294}, "area_of_both_spins_per_A2": 12.0, "mean_speed_1e5_m_s": 4.51, "states_per_eV_and_atom": 0.263}, "TASK": {"rho_lambda_1e-16_ohm_m2": {"along a": 277.0, "along c": 9.0, "mean": 25.3}, "ballistic_conductance_1e15_S_m2": {"(0001)": 0.573, "(10-10)": 0.076, "(11-20)": 0.077, "(10-11)": 0.495, "mean over all planes": 0.296}, "area_of_both_spins_per_A2": 12.1, "mean_speed_1e5_m_s": 4.71, "states_per_eV_and_atom": 0.253}, "HSE06": {"rho_lambda_1e-16_ohm_m2": {"along a": 243.0, "along c": 9.04, "mean": 25.2}, "ballistic_conductance_1e15_S_m2": {"(0001)": 0.573, "(10-10)": 0.0788, "(11-20)": 0.0792, "(10-11)": 0.495, "mean over all planes": 0.297}, "area_of_both_spins_per_A2": 12.1, "mean_speed_1e5_m_s": 5.35, "states_per_eV_and_atom": 0.223}}, "mean_rho_lambda": {"range_across_methods_as_percent_of_their_mean": 5.6, "over_copper's_in_the_same_functional": {"r²SCAN": 3.83, "PBEsol": 3.73, "RPBE": 3.72, "r²SCAN with spin–orbit coupling": 3.82, "LAK": 3.86, "TASK": 3.86, "HSE06": 3.83}}, "sheets_in_r²SCAN_at_0_K_with_at_least_1_percent_of_the_area": [{"copies": 2, "form": "open", "percent_of_the_area": 35.0, "mean_speed_1e5_m_s": 3.77}, {"copies": 2, "form": "open", "percent_of_the_area": 33.0, "mean_speed_1e5_m_s": 4.95}, {"copies": 2, "form": "open", "percent_of_the_area": 32.0, "mean_speed_1e5_m_s": 4.06}], "percent_of_the_projected_states_within_0.1_eV_of_the_Fermi_level_in_r²SCAN": {"Zr s": 3, "Zr p": 3, "Zr d": 45, "Ni s": 1, "Ni p": 4, "Ni d": 28, "Ga s": 1, "Ga p": 14}, "notes_on_the_results": {"doubts": ["In r²SCAN, PBEsol, RPBE and r²SCAN with spin–orbit coupling the program warned that its phonons hadn't converged with their meshes.", "Its lattice has imaginary harmonic phonons at 295 K in r²SCAN, PBEsol, RPBE and r²SCAN with spin–orbit coupling, of up to 4.6i meV. Whether the real crystal keeps this structure wasn't calculated.", "In HSE06 the program warned of a possible lower state, with a gap or unpaired spins, though true metals can get that warning too. A search of the primitive cell found none."]}, "run_times": ["r²SCAN relaxation of the crystal, with a search for lower electronic states, in the DFT code (9 atoms): 152 s on 32 vCPUs (Intel Xeon).", "PBEsol relaxation of the crystal, with a search for lower electronic states, in the DFT code (9 atoms): 87 s on 32 vCPUs (Intel Xeon).", "RPBE relaxation of the crystal, with a search for lower electronic states, in the DFT code (9 atoms): 73 s on 32 vCPUs (Intel Xeon).", "r²SCAN Fermi surface, in the DFT code (9 atoms): 36 s on 16 vCPUs (Intel Xeon 6975P-C).", "PBEsol Fermi surface, in the DFT code (9 atoms): 17 s on 16 vCPUs (Intel Xeon 6975P-C).", "RPBE Fermi surface, in the DFT code (9 atoms): 21 s on 16 vCPUs (AMD EPYC 9755).", "r²SCAN with spin–orbit coupling Fermi surface, in the DFT code (9 atoms): 95 s on 16 vCPUs (AMD EPYC 9755).", "LAK Fermi surface, in the DFT code (9 atoms): 19 s on 16 vCPUs (AMD EPYC 9R45).", "TASK Fermi surface, in the DFT code (9 atoms): 39 s on 16 vCPUs (Intel Xeon Platinum 8488C).", "HSE06 Fermi surface, in the DFT code (9 atoms): 86 s on 16 vCPUs (Intel Xeon 6975P-C).", "HSE06 Fermi surface after a search for lower electronic states, in the DFT code (9 atoms): 601 s on 16 vCPUs (Intel Xeon 6975P-C)."]}